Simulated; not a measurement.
{"formula": "CsAcMnSe3", "space_group": "Cmcm", "property": "altermagnetism and spin splitting", "method": {"name": "r²SCAN+rVV10", "program": "dft", "known_error": "Its classing of a given order agreed with a second analysis for all 137 antiferromagnets in our tests, so it is as sure as the calculated order and structure."}, "notes": ["In the calculated order, spins are opposed in all of the Mn–Mn pairs at 4.48 Å and in none at 6.12 Å. The real crystal's pattern can be another.", "The values leave out spin–orbit coupling.", "The remaining notes are on the crystal's structure and ground state.", "Without a U, the gap in r²SCAN+rVV10 of a compound with moments on an open d shell can be several times too narrow.", "r²SCAN+rVV10 can choose the wrong magnetic order, or give one to a crystal that really has none."], "values": {"is_altermagnet": false, "largest_spin_moment_within_a_sphere_μB": 4.2}, "structure": {"cell": {"a": 4.476, "b": 15.474, "c": 11.976}, "sites": [["Cs", "4c", 0, 0.2606, 0.25], ["Mn", "4c", 0, 0.5409, 0.25], ["Ac", "4a", 0, 0, 0], ["Se", "4c", 0, 0.9491, 0.25], ["Se", "8f", 0, 0.3738, 0.573]], "relaxed_in": "r²SCAN+rVV10", "starting_structure": "a guess, made by putting other elements into another crystal's structure, and relaxing or resizing it with learned potentials"}, "ground_state": {"method": "r²SCAN+rVV10", "program": "dft", "energy_above_hull_meV_per_atom": 44, "magnetic_order": "antiferromagnetic"}, "notes_on_the_results": {"notes": ["It isn't an altermagnet, since a translation takes one spin's atoms to the other's, which makes the two spins' bands the same at every k-point. None of the orders that were searched is one."]}}